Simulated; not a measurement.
{"series": "Co in conducting borides, oxides and phosphides, between the sites", "what_changes": "the host", "about": "These values are gathered from the members' own records, and the series may have further members that aren't given here. A pair of members is compared in the methods that have both. The methods disagree on it if two put it in opposite orders, each by more than any stated margin, and it's otherwise too close to tell if one is within that margin. Signs are counted likewise. A percentage is null where the mean size is within the margin. Agreement between methods doesn't show that they're right.", "quantities": [{"quantity": "the solution energy from the guest's element, in eV", "methods_and_checks": [{"for": ["TiB₂", "ZrB₂", "NbB₂", "MoP", "HfB₂", "TaB₂", "IrO₂"], "about": "Calculated in the DFT code at 0 K, at r²SCAN's structures, which began from a learned potential's search. The other methods are single points. These solution energies haven't been checked against measurements."}, {"for": ["RuO₂"], "about": "The other methods are single points. These solution energies haven't been checked against measurements."}], "members": [{"member": "TiB₂", "note": "Its own record lists a doubt.", "r²SCAN": 7.19, "PBEsol": 6.91, "RPBE": 6.89, "optB86b-vdW": 6.82}, {"member": "ZrB₂", "note": "In its lowest form the guest has taken a host atom's site, and pushed that atom out. Its own record lists a doubt.", "r²SCAN": 6.27, "PBEsol": 6.25, "RPBE": 6.01, "optB86b-vdW": 6.07}, {"member": "NbB₂", "note": "In its lowest form the guest has taken a host atom's site, and pushed that atom out. Its own record lists a doubt.", "r²SCAN": 4.59, "PBEsol": 4.52, "RPBE": 4.4, "optB86b-vdW": 4.38}, {"member": "MoP", "r²SCAN": 2.58, "PBEsol": 2.27, "RPBE": 2.37, "optB86b-vdW": 2.31}, {"member": "RuO₂"}, {"member": "HfB₂", "note": "In its lowest form the guest has taken a host atom's site, and pushed that atom out. Its own record lists a doubt.", "r²SCAN": 6.73, "PBEsol": 6.64, "RPBE": 6.27, "optB86b-vdW": 6.43}, {"member": "TaB₂", "note": "In its lowest form the guest has taken a host atom's site, and pushed that atom out. Its own record lists a doubt.", "r²SCAN": 4.09, "PBEsol": 4.03, "RPBE": 3.79, "optB86b-vdW": 3.85}, {"member": "IrO₂", "r²SCAN": 2.05, "PBEsol": 2.76, "RPBE": 2.61, "optB86b-vdW": 2.59}]}, {"quantity": "the migration barrier as an interstitial, along the easiest direction, in eV", "methods_and_checks": [{"for": ["TiB₂", "ZrB₂", "NbB₂", "MoP", "HfB₂", "TaB₂", "IrO₂"], "about": "Calculated in the DFT code at 0 K, at r²SCAN's structures, which began from a learned potential's search. The other methods are single points. Interstitials' barriers in compounds haven't been checked against measurements."}, {"for": ["RuO₂"], "about": "The other methods are single points. Interstitials' barriers in compounds haven't been checked against measurements."}], "members": [{"member": "TiB₂", "note": "Its own record lists a doubt.", "r²SCAN": 0.22, "PBEsol": 0.21, "RPBE": 0.23, "optB86b-vdW": 0.21}, {"member": "ZrB₂", "note": "In its lowest form the guest has taken a host atom's site, and pushed that atom out. Its own record lists a doubt.", "r²SCAN": 1.58, "PBEsol": 1.31, "RPBE": 1.6, "optB86b-vdW": 1.45}, {"member": "NbB₂", "note": "In its lowest form the guest has taken a host atom's site, and pushed that atom out. Its own record lists a doubt.", "r²SCAN": 2.22, "PBEsol": 2.11, "RPBE": 2.21, "optB86b-vdW": 2.11}, {"member": "MoP", "r²SCAN": 1.97, "PBEsol": 1.89, "RPBE": 1.79, "optB86b-vdW": 1.82}, {"member": "RuO₂"}, {"member": "HfB₂", "note": "In its lowest form the guest has taken a host atom's site, and pushed that atom out. Its own record lists a doubt.", "r²SCAN": 1.79, "PBEsol": 1.54, "RPBE": 1.91, "optB86b-vdW": 1.68}, {"member": "TaB₂", "note": "In its lowest form the guest has taken a host atom's site, and pushed that atom out. Its own record lists a doubt.", "r²SCAN": 3.06, "PBEsol": 2.88, "RPBE": 3.01, "optB86b-vdW": 2.87}, {"member": "IrO₂", "r²SCAN": 0.18, "PBEsol": 0.42, "RPBE": 0.31, "optB86b-vdW": 0.37}]}]}